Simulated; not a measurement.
{"reaction": "HfCpCl3 + C6H5OH → Hf(OC6H5)Cl3 + CpH", "site": "C6H5OH stands for a phenolic hydroxyl. The surface is an oxidised carbon mask, or a resist.", "what": "Exchange. It breaks Hf–C and H–O, and makes Hf–O and H–C.", "abbreviations": {"CpH": "cyclopentadiene, C5H6", "Cp": "cyclopentadienyl, C5H5"}, "about": "In area-selective deposition, unwanted growth often starts at a few sites or flaws of the surface that should stay bare. This is one first reaction at such a site, of a precursor, a fragment of one, an inhibitor, a co-reactant or a by-product. The second reactant is a small molecule that stands for one site of a surface, and its other groups only cap the bonds that would go on into the solid. It's free in the gas, so it lacks the solid's stiffness, crowding and neighbouring sites, and a cap that bends round and binds can set a value or a trend. Each molecule is taken as a monomer, though some dimerise, as many of Al's do. The entropies and rates are those of two free molecules, so they don't give a chance of sticking to a surface. The reaction was listed by rule, so the same pair may react faster in another way, and its molecules may never have been made. A complex may be held by a cap, and needn't be the lowest. Formulas show which atoms were joined at the start, and no multiple bonds.", "method": {"program": "PySCF 2.15.1, in Gaussian basis sets with density fitting. Elements beyond Kr have scalar-relativistic core potentials, and lighter ones no relativity.", "search": "The learned potential OrbMol-v2 searched each molecule's shapes, conformers and spins. It sought the path from random guesses with the bonds half made, and by drawing the free molecules together, and followed each saddle down on both sides. Isomers of one complex are taken to interconvert freely.", "structures": "The lowest few forms of each molecule and the lowest path's saddles were relaxed in ωB97X-D3(BJ), in def2-TZVP with def2-SVP on C and H. So were that path's intermediates, and the reactants' complex and the deepest one where the potential binds them by over 34 kJ/mol, in one whole spin. That functional also gave the harmonic vibrations (by finite differences), the dipoles, the Mayer bond orders and the Hirshfeld charges, whose free atoms are spherical, spin-restricted Hartree–Fock ones.", "energies": "Single points on those structures in def2-TZVPD, with no counterpoise correction. ωB97M-V is the main method, and each molecule has the spin that is lowest in it. Open shells are unrestricted, and so is a singlet saddle, pair's complex or molecule with a partly filled d shell, where ωB97X-D3(BJ) finds that lower. Those states were tested for stability only in that functional, from which the others start. The d⁰ molecules of Cr, Ru and Os were tested too, unless a doubt says otherwise, but are taken as open shells only where all four functionals prefer that by 8 kJ/mol or more, since exact exchange favours it. Other singlet molecules are restricted and untested. r²SCAN has no exact exchange, and usually puts barriers too low. Spin–orbit coupling is left out, but for the levels of free O, OH and halogen atoms, which are from separate first-order PBE0 runs in our DFT code.", "CCSD(T)": "On restricted Hartree–Fock orbitals with a frozen core, in def2-TZVPP, plus MP2's change on going to def2-QZVPP. It isn't extrapolated to a complete basis. Transition metals' outer s and p shells, and the d shells of Ga to Br and In to I, are correlated in these valence bases with no counterpoise correction, which overbinds their saddles and complexes (by up to 26 kJ/mol, or 39%, in a few tests in MP2).", "thermal_terms": "Ideal gases at 1 bar, of rigid rotors with unscaled harmonic vibrations, each in one conformer. The entropy of modes under about 100 cm⁻¹ is damped by Grimme's formula. All the methods share these terms.", "rates": "Transition-state theory from the free reactants over each saddle, with Eckart's tunnelling. That is in series with their meeting, as hard spheres 5 Å across, and with the products' parting, by detailed balance with such a meeting (or for a single product, with its falling apart at kT/h). They're forward rates, in the limit of high pressure, with any complex in a steady state. An error of 10 kJ/mol changes one eightfold at 300 °C. The shared entropies' error can be tenfold too, and isn't in the spread."}, "known_errors": ["Against measurements on small molecules, ωB97M-V missed three of our five marks. Its reaction enthalpies are off by 7 kJ/mol on average (8%) in 27 cases with no transition metal, which passed, and by 20 (24%) in 14 with one, which missed. Its 16 rates of abstraction are off threefold on average, which passed. Its 12 other rates are off twentyfold, and their changes between like cases by 106%, which missed. The worst are its only two of transition metals: Ti(NMe2)4 with NH3 is ten million times too slow, for no known reason, and Fe(CO)4 with H2, which changes spin, 20,000 times too fast. Its 20 activation energies are off by 7 kJ/mol (42%), which missed. In that order CCSD(T), which lacks that Ti case, is off by 6%, 16%, elevenfold, eightfold and 21%. Four more cases have no calculated rate. Nearly all the rates are of silanes and germanes, and none is of Mo, W, Ru, Rh or Ir, nor of an exchange between centres, a silylation, an addition to an oxo or a transfer of O.", "In 47 random cases with a rate, most of them small, a separate search from other random starts gave one over ten times higher in 1 (2%), by 300,000 times, and over ten times lower in 2.", "DFT refines only the potential's lowest saddle for a stage, unless that fails. ", "No site's model was checked against a measurement on a surface. So a small difference between two sites may be chance."], "molecules": {"HfCpCl3": {"spin": "singlet", "reacting_bonds": ["Hf–C 2.47 Å, order 0.37; summed over that group's 5 donor atoms, 1.82"], "charges_e": ["Hf +0.56"], "dipole_D": 4.32, "symmetry_number": 1}, "C6H5OH": {"spin": "singlet", "reacting_bonds": ["H–O 0.96 Å, order 0.96"], "dipole_D": 1.35, "symmetry_number": 1}, "Hf(OC6H5)Cl3": {"spin": "singlet", "reacting_bonds": ["Hf–O 1.89 Å, order 1.10"], "charges_e": ["Hf +0.72"], "dipole_D": 2.77, "symmetry_number": 1}, "CpH": {"spin": "singlet", "reacting_bonds": ["H–C 1.11 Å, order 0.92"], "dipole_D": 0.49, "symmetry_number": 2}}, "reaction_enthalpy_at_298_K_kJ_mol": {"ωB97M-V": 23.3, "PW6B95-D3(BJ)": 27.2, "PBE0-D3(BJ)": 25.0, "r²SCAN-D4": 14.8, "CCSD(T)": 18.5, "range": "12.4 kJ/mol, 57% of their mean size", "signs": "agree"}, "of_which_zero_point_kJ_mol": -6.4, "reaction_entropy_at_298_K_J_mol_K": 19.5, "ωB97M-V_reaction_free_energy_at_1_bar_kJ_mol": {"100 °C": 16.8, "200 °C": 16.0, "300 °C": 15.5, "400 °C": 15.1}, "paths": [{"whole_spin": "singlet", "tries": 160, "path": "The lowest found. A lower one may exist.", "stages": [{"saddle_between": "the reactants' complex and the products' complex, by descents on the potential, whose saddle is like this one", "imaginary_mode_cm-1": "1109i", "enthalpy_over_the_free_reactants_at_298_K_kJ_mol": {"ωB97M-V": 77.4, "PW6B95-D3(BJ)": 84.2, "PBE0-D3(BJ)": 71.3, "r²SCAN-D4": 57.6, "range": "26.6 kJ/mol, 37% of their mean size", "signs": "agree"}, "of_which_zero_point_kJ_mol": -13.9, "entropy_at_298_K_J_mol_K": -186.0, "parting": ["Hf–C 2.56 Å, order 0.34; summed over that group's 5 donor atoms, 0.78", "H–O 1.31 Å, order 0.32"], "forming": ["Hf–O 2.08 Å, order 0.62", "H–C 1.33 Å, order 0.53"], "charge_on_the_first_reactants_atoms_e": 0.01, "structure_Å": "Hf 0.00 0.00 0.00; C -0.40 -1.79 -1.90; H 0.07 -2.62 -1.36; C -1.67 -1.16 -1.56; H -2.33 -1.45 -0.73; C -1.98 -0.25 -2.56; H -2.86 0.39 -2.59; C -0.88 -0.21 -3.49; H -0.93 0.24 -4.49; C 0.04 -1.25 -3.09; H 0.97 -1.50 -3.61; Cl -0.42 -1.90 1.36; Cl -1.23 1.58 1.21; Cl 2.28 0.20 0.47; O 0.24 1.24 -1.65; H -0.28 0.67 -2.71; C 1.11 2.28 -1.92; C 0.87 3.53 -1.35; H 0.01 3.66 -0.69; C 1.74 4.58 -1.63; H 1.57 5.56 -1.18; C 2.84 4.38 -2.48; H 3.52 5.21 -2.69; C 3.06 3.13 -3.04; H 3.92 2.96 -3.70; C 2.20 2.06 -2.76; H 2.37 1.07 -3.17"}], "lowest_complexes_found": [{"what": "the reactants' complex", "enthalpy_over_the_free_reactants_at_298_K_kJ_mol": {"ωB97M-V": -39.2, "PW6B95-D3(BJ)": -35.6, "PBE0-D3(BJ)": -32.4, "r²SCAN-D4": -30.9, "range": "8.3 kJ/mol, 24% of their mean size", "signs": "agree"}, "entropy_at_298_K_J_mol_K": -190.6, "parting": ["Hf–C 2.47 Å, order 0.39; summed over that group's 5 donor atoms, 1.89", "H–O 0.97 Å, order 0.90"], "forming": ["Hf–O 2.40 Å, order 0.29", "H–C 3.31 Å, order 0.00"], "charge_on_the_first_reactants_atoms_e": -0.17}]}], "rates": {"°C": [100, 200, 300, 400], "log10_rate_constant_cm3_per_molecule_and_s": {"ωB97M-V": [-26.7, -24.5, -23.1, -22.0], "PW6B95-D3(BJ)": [-27.7, -25.3, -23.7, -22.5], "PBE0-D3(BJ)": [-25.9, -23.9, -22.5, -21.5], "r²SCAN-D4": [-24.0, -22.4, -21.3, -20.5], "range": [3.7, 2.9, 2.4, 2.0]}, "ωB97M-V_log10_chance_per_collision": [-17.1, -15.0, -13.6, -12.5], "ωB97M-V_limited_at_300_°C_by": "a saddle", "ωB97M-V_tunnelling_factor_at_the_highest_saddle": [2.4, 1.7, 1.4, 1.3]}, "run_times": ["search over shapes, conformers and spins, with the learned potential OrbMol-v2, 4 runs (11 to 16 atoms): 20 to 55 s each on 4 vCPUs (AMD EPYC, Intel Xeon).", "ωB97X-D3(BJ) relaxations and vibrations, and single points in four functionals, in PySCF, 2 runs (14 to 16 atoms): 1,043 to 1,591 s each on 8 vCPUs (AMD EPYC).", "ωB97X-D3(BJ) relaxations and vibrations, and single points in four functionals, in PySCF, 2 runs (11 to 13 atoms): 154 to 454 s each on 4 vCPUs (AMD EPYC, Intel Xeon).", "search for a reaction's path, with the learned potential OrbMol-v2, 2 runs (27 atoms): 1,017 to 1,206 s each on 16 vCPUs (AMD EPYC).", "ωB97X-D3(BJ) saddle search and vibrations, and single points in four functionals, in PySCF (27 atoms): 4,441 s on 16 vCPUs (AMD EPYC).", "ωB97X-D3(BJ) relaxation of a complex, its vibrations, and single points in four functionals, in PySCF (27 atoms): 5,293 s on 16 vCPUs (AMD EPYC).", "CCSD(T) in a triple-zeta basis, and MP2 in that and a quadruple-zeta one, in PySCF, 2 runs (14 to 16 atoms): 5,719 to 5,919 s each on 32 vCPUs (AMD EPYC).", "CCSD(T) in a triple-zeta basis, and MP2 in that and a quadruple-zeta one, in PySCF (13 atoms): 643 s on 16 vCPUs (AMD EPYC).", "CCSD(T) in a triple-zeta basis, and MP2 in that and a quadruple-zeta one, in PySCF (11 atoms): 295 s on 8 vCPUs (AMD EPYC)."]}